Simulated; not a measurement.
{"series": "Diffusion of Hf along grain boundaries of Ru (hcp)", "what_changes": "the boundary", "about": "These values are gathered from the members' own records, and the series may have further members that aren't given here. A pair of members is compared in the methods that have both. The methods disagree on it if two put it in opposite orders, each by more than any stated margin, and it's otherwise too close to tell if one is within that margin. Signs are counted likewise. A percentage is null where the mean size is within the margin. Agreement between methods doesn't show that they're right.", "quantities": [{"quantity": "activation energy in the easiest direction, in eV", "methods_and_checks": ["r²SCAN forms and saddles in the DFT code, from a learned potential's search, with the other methods as single points on those structures, scaled to their own lattices. They're at 0 K, with one defect in a small periodic cell. Each activation energy counts from the lowest state in its own cell, so a boundary that binds the mover can have a higher one than the crystal and still carry more. H, B, C, N and O were made to travel only as interstitials. This sort missed its lab check, of activation energies in metals. Differences between guests in one metal were off by 0.41 eV, or 148% of their measured size. Differences between metals' self-diffusion were off by 0.50 eV, or 54% of their measured size. Most guests' measurements are of the triple product, which includes segregation, and were compared with the route's top over the guest in the perfect crystal. The median of three of our higher-energy boundaries stood for a polycrystal. Each was taken in its easiest direction, though a real polycrystal needs the harder ones too."], "members": [{"member": "(10-11)[1-210] symmetric tilt boundary", "r²SCAN": 3.75, "PBEsol": 3.97, "RPBE": 3.5}, {"member": "(11-22)[1-100] symmetric tilt boundary", "r²SCAN": 3.7, "PBEsol": 3.89, "RPBE": 3.45}, {"member": "(10-12)[1-210] symmetric tilt boundary", "r²SCAN": 3.7, "PBEsol": 3.93, "RPBE": 3.44}, {"member": "(11-21)[1-100] symmetric tilt boundary", "r²SCAN": 3.25, "PBEsol": 3.47, "RPBE": 3.02}, {"member": "Σ7 (21-30)[0001] symmetric tilt boundary", "note": "For Hf in place of Ru, with one Ru vacancy, at the boundary: its highest hop along [0001] moves 4 atoms at once, by 9.6 Å in all, in a cell only 8.3 Å wide, so its barrier may depend on that width. For Hf as an interstitial, or on a site beside an interstitial Ru atom, at the boundary: in this narrow cell it can travel through its periodic image, by a closed row of displaced atoms or by leaving a part of itself behind, which is no lone defect's route. Such forms, and the hops whose proposed paths do so, were set aside. ", "r²SCAN": 3.82, "PBEsol": 4.07, "RPBE": 3.61}], "agreement": {"margin": 0.05, "all methods": {"on_each_member's_sign": {"agree": 5, "disagree": 0}, "on_each_pair's_order": {"agree": 7, "disagree": 0, "too_close_to_tell": 3}}, "PBEsol against r²SCAN": {"on_each_member's_sign": {"agree": 5, "disagree": 0}, "on_each_pair's_order": {"agree": 7, "disagree": 0, "too_close_to_tell": 3}, "mean_difference": 0.222, "mean_absolute_difference_as_percent_of_the_mean_size": 6.1, "mean_absolute_difference_in_changes_between_members_as_percent_of_their_mean_size": 10.9}, "RPBE against r²SCAN": {"on_each_member's_sign": {"agree": 5, "disagree": 0}, "on_each_pair's_order": {"agree": 7, "disagree": 0, "too_close_to_tell": 3}, "mean_difference": -0.24, "mean_absolute_difference_as_percent_of_the_mean_size": 6.6, "mean_absolute_difference_in_changes_between_members_as_percent_of_their_mean_size": 10.1}}}, {"quantity": "segregation energy of the lowest state, in eV (negative where it's bound)", "methods_and_checks": ["r²SCAN forms and saddles in the DFT code, from a learned potential's search, with the other methods as single points on those structures, scaled to their own lattices. They're at 0 K, with one defect in a small periodic cell. Each activation energy counts from the lowest state in its own cell, so a boundary that binds the mover can have a higher one than the crystal and still carry more. H, B, C, N and O were made to travel only as interstitials. This sort missed its lab check, of activation energies in metals. Differences between guests in one metal were off by 0.41 eV, or 148% of their measured size. Differences between metals' self-diffusion were off by 0.50 eV, or 54% of their measured size. Most guests' measurements are of the triple product, which includes segregation, and were compared with the route's top over the guest in the perfect crystal. The median of three of our higher-energy boundaries stood for a polycrystal. Each was taken in its easiest direction, though a real polycrystal needs the harder ones too."], "members": [{"member": "(10-11)[1-210] symmetric tilt boundary", "r²SCAN": -0.52, "PBEsol": -0.56, "RPBE": -0.5}, {"member": "(11-22)[1-100] symmetric tilt boundary", "r²SCAN": -0.54, "PBEsol": -0.57, "RPBE": -0.52}, {"member": "(10-12)[1-210] symmetric tilt boundary", "r²SCAN": -0.87, "PBEsol": -0.93, "RPBE": -0.84}, {"member": "(11-21)[1-100] symmetric tilt boundary", "r²SCAN": -0.5, "PBEsol": -0.52, "RPBE": -0.46}, {"member": "Σ7 (21-30)[0001] symmetric tilt boundary", "note": "For Hf in place of Ru, with one Ru vacancy, at the boundary: its highest hop along [0001] moves 4 atoms at once, by 9.6 Å in all, in a cell only 8.3 Å wide, so its barrier may depend on that width. For Hf as an interstitial, or on a site beside an interstitial Ru atom, at the boundary: in this narrow cell it can travel through its periodic image, by a closed row of displaced atoms or by leaving a part of itself behind, which is no lone defect's route. Such forms, and the hops whose proposed paths do so, were set aside. ", "r²SCAN": -1.93, "PBEsol": -2.04, "RPBE": -1.86}], "agreement": {"margin": 0.05, "all methods": {"on_each_member's_sign": {"agree": 5, "disagree": 0}, "on_each_pair's_order": {"agree": 7, "disagree": 0, "too_close_to_tell": 3}}, "PBEsol against r²SCAN": {"on_each_member's_sign": {"agree": 5, "disagree": 0}, "on_each_pair's_order": {"agree": 7, "disagree": 0, "too_close_to_tell": 3}, "mean_difference": -0.052, "mean_absolute_difference_as_percent_of_the_mean_size": 6.0, "mean_absolute_difference_in_changes_between_members_as_percent_of_their_mean_size": 6.5}, "RPBE against r²SCAN": {"on_each_member's_sign": {"agree": 5, "disagree": 0}, "on_each_pair's_order": {"agree": 7, "disagree": 0, "too_close_to_tell": 3}, "mean_difference": 0.036, "mean_absolute_difference_as_percent_of_the_mean_size": 4.1, "mean_absolute_difference_in_changes_between_members_as_percent_of_their_mean_size": 3.7}}}, {"quantity": "activation energy in the easiest direction less the perfect crystal's, in eV", "methods_and_checks": ["r²SCAN forms and saddles in the DFT code, from a learned potential's search, with the other methods as single points on those structures, scaled to their own lattices. They're at 0 K, with one defect in a small periodic cell. Each activation energy counts from the lowest state in its own cell, so a boundary that binds the mover can have a higher one than the crystal and still carry more. H, B, C, N and O were made to travel only as interstitials. This sort missed its lab check, of activation energies in metals. Differences between guests in one metal were off by 0.41 eV, or 148% of their measured size. Differences between metals' self-diffusion were off by 0.50 eV, or 54% of their measured size. Most guests' measurements are of the triple product, which includes segregation, and were compared with the route's top over the guest in the perfect crystal. The median of three of our higher-energy boundaries stood for a polycrystal. Each was taken in its easiest direction, though a real polycrystal needs the harder ones too."], "members": [{"member": "(10-11)[1-210] symmetric tilt boundary", "r²SCAN": -1.11, "PBEsol": -1.15, "RPBE": -1.01}, {"member": "(11-22)[1-100] symmetric tilt boundary", "r²SCAN": -1.16, "PBEsol": -1.23, "RPBE": -1.06}, {"member": "(10-12)[1-210] symmetric tilt boundary", "r²SCAN": -1.16, "PBEsol": -1.18, "RPBE": -1.07}, {"member": "(11-21)[1-100] symmetric tilt boundary", "r²SCAN": -1.61, "PBEsol": -1.65, "RPBE": -1.49}, {"member": "Σ7 (21-30)[0001] symmetric tilt boundary", "note": "For Hf in place of Ru, with one Ru vacancy, at the boundary: its highest hop along [0001] moves 4 atoms at once, by 9.6 Å in all, in a cell only 8.3 Å wide, so its barrier may depend on that width. For Hf as an interstitial, or on a site beside an interstitial Ru atom, at the boundary: in this narrow cell it can travel through its periodic image, by a closed row of displaced atoms or by leaving a part of itself behind, which is no lone defect's route. Such forms, and the hops whose proposed paths do so, were set aside. ", "r²SCAN": -1.05, "PBEsol": -1.05, "RPBE": -0.9}], "agreement": {"margin": 0.05, "all methods": {"on_each_member's_sign": {"agree": 5, "disagree": 0}, "on_each_pair's_order": {"agree": 7, "disagree": 0, "too_close_to_tell": 3}}, "PBEsol against r²SCAN": {"on_each_member's_sign": {"agree": 5, "disagree": 0}, "on_each_pair's_order": {"agree": 7, "disagree": 0, "too_close_to_tell": 3}, "mean_difference": -0.034, "mean_absolute_difference_as_percent_of_the_mean_size": 2.8, "mean_absolute_difference_in_changes_between_members_as_percent_of_their_mean_size": 13.7}, "RPBE against r²SCAN": {"on_each_member's_sign": {"agree": 5, "disagree": 0}, "on_each_pair's_order": {"agree": 7, "disagree": 0, "too_close_to_tell": 3}, "mean_difference": 0.112, "mean_absolute_difference_as_percent_of_the_mean_size": 9.2, "mean_absolute_difference_in_changes_between_members_as_percent_of_their_mean_size": 12.0}}}, {"quantity": "activation energy of that mover's dilute flux in the easiest direction less the perfect crystal's, in eV (with the segregation energy counted)", "methods_and_checks": ["r²SCAN forms and saddles in the DFT code, from a learned potential's search, with the other methods as single points on those structures, scaled to their own lattices. They're at 0 K, with one defect in a small periodic cell. Each activation energy counts from the lowest state in its own cell, so a boundary that binds the mover can have a higher one than the crystal and still carry more. H, B, C, N and O were made to travel only as interstitials. This sort missed its lab check, of activation energies in metals. Differences between guests in one metal were off by 0.41 eV, or 148% of their measured size. Differences between metals' self-diffusion were off by 0.50 eV, or 54% of their measured size. Most guests' measurements are of the triple product, which includes segregation, and were compared with the route's top over the guest in the perfect crystal. The median of three of our higher-energy boundaries stood for a polycrystal. Each was taken in its easiest direction, though a real polycrystal needs the harder ones too."], "members": [{"member": "(10-11)[1-210] symmetric tilt boundary", "r²SCAN": -1.63, "PBEsol": -1.71, "RPBE": -1.51}, {"member": "(11-22)[1-100] symmetric tilt boundary", "r²SCAN": -1.7, "PBEsol": -1.8, "RPBE": -1.58}, {"member": "(10-12)[1-210] symmetric tilt boundary", "r²SCAN": -2.03, "PBEsol": -2.11, "RPBE": -1.91}, {"member": "(11-21)[1-100] symmetric tilt boundary", "r²SCAN": -2.11, "PBEsol": -2.17, "RPBE": -1.95}, {"member": "Σ7 (21-30)[0001] symmetric tilt boundary", "note": "For Hf in place of Ru, with one Ru vacancy, at the boundary: its highest hop along [0001] moves 4 atoms at once, by 9.6 Å in all, in a cell only 8.3 Å wide, so its barrier may depend on that width. For Hf as an interstitial, or on a site beside an interstitial Ru atom, at the boundary: in this narrow cell it can travel through its periodic image, by a closed row of displaced atoms or by leaving a part of itself behind, which is no lone defect's route. Such forms, and the hops whose proposed paths do so, were set aside. ", "r²SCAN": -2.97, "PBEsol": -3.09, "RPBE": -2.76}], "agreement": {"margin": 0.05, "all methods": {"on_each_member's_sign": {"agree": 5, "disagree": 0}, "on_each_pair's_order": {"agree": 9, "disagree": 0, "too_close_to_tell": 1}}, "PBEsol against r²SCAN": {"on_each_member's_sign": {"agree": 5, "disagree": 0}, "on_each_pair's_order": {"agree": 10, "disagree": 0}, "mean_difference": -0.088, "mean_absolute_difference_as_percent_of_the_mean_size": 4.2, "mean_absolute_difference_in_changes_between_members_as_percent_of_their_mean_size": 4.5}, "RPBE against r²SCAN": {"on_each_member's_sign": {"agree": 5, "disagree": 0}, "on_each_pair's_order": {"agree": 9, "disagree": 0, "too_close_to_tell": 1}, "mean_difference": 0.146, "mean_absolute_difference_as_percent_of_the_mean_size": 7.0, "mean_absolute_difference_in_changes_between_members_as_percent_of_their_mean_size": 7.1}}}]}